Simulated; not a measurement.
{"series": "Thermal ALD from Mo(PF3)6 and Si3H8", "what_changes": "the film or its face", "about": "These values are gathered from the members' own records, and the series may have further members that aren't given here. A pair of members is compared in the methods that have both. The methods disagree on it if two put it in opposite orders, each by more than any stated margin, and it's otherwise too close to tell if one is within that margin. Signs are counted likewise. A percentage is null where the mean size is within the margin. Agreement between methods doesn't show that they're right.", "quantities": [{"quantity": "the width of the film's window of self-limited growth up to 400 °C, in K (25 for each temperature in it)", "methods_and_checks": ["Our own mean-field simulations of thermal ALD on one face of the film, every 25 °C from 50 to 650 °C, with rate constants from plane-wave DFT: rev-vdW-DF2's structures and vibrations, and each functional's single points. Doses are 10 Pa of the precursor for 2 s and 100 Pa of each co-reactant for 10 s. optB88-vdW is close kin to rev-vdW-DF2, and RPBE has no dispersion, which can give a molecule a false barrier to landing. The model has only the film's own surface and buries free carbon only where a quantity says so, so it can miss the decomposition that ends a real window. It assumes that by-products never return, so that an uphill cycle can run, that a dose of Si or B limits itself, and that just one layer of a compound film can react in a cycle, and mixes freely. It also assumes that H and a co-reactant's own species don't crowd the precursor's, though in DFT's layers they do. Many windows rest on that, so a note gives rev-vdW-DF2's value with shared crowding where it differs. Each cycle has its own list of steps, whose choice can change a carbon-bearing precursor's growth hundreds of times, and decide whether there is any. A full layer can jam, since a step's products need their whole size in it, which can give a false lack of growth. Growth can be very sensitive to those sizes: making one residue 7% smaller cut one cycle's a hundredfold, and giving fragments that differ only in H their own sizes, in place of one, moved some onsets by over 200 K, in several functionals alike. Growth counts as the film's where it's near its composition, the precursor doesn't go on depositing with its residues, and no one foreign solid stays favoured, with over one atom a nm² of its foreign elements on the face, through all the doses (in unlimited growth, the precursor's) of the last cycle, or of most of the last ones where they swing. One usually is after some dose, so a real film may be impure. Growth doesn't count as self-limited where a longer dose of the precursor, or of a co-reactant with Al or Zn, was found to raise the deposit steeply, to several layers. All four functionals put every checked deposition from a halide, a carbonyl or RuO4 too far uphill, by about half of its enthalpy's mean size, so a lack of growth, or etching, may be false even where they agree. This model missed our pass mark against published processes (70% of each outcome right, and temperatures within 50 K, better than guessing their median and 75% in order). So did an earlier version, whose cases guided its changes. It ran at its own doses, on flat faces, and is fitted to no case, but wasn't built blind to any. Growth counted, self-limited or not, at any temperature that the paper tried, unless one foreign solid stayed favoured. The figures are rev-vdW-DF2's. Its new cases are too few for a pass. Of 6 processes that grew the metal, it grew it in 3, but all of those are just old cases with one more dose. In 6 that grew an oxide or a nitride, it grew no metal, but nothing else either. For 7 precursors, its temperatures of decomposition were a mean 219 K from the published ones (42% of the absolute temperature; +162 K with its sign), or 120 K (23%; +40 K) if their carbon can become graphite, against 85 K for guessing their median. Many of the published ones are only upper bounds, and one is disputed. On the old cases, which are no test of the changes, it grew the metal in 19 of the 24 that did (RPBE in 4, and rev-vdW-DF2 in 2 if every adsorbate crowds every other), and wrongly in 3 of the 11 that didn't. It was off by 78 K (16%; +58 K) in 18 lowest reported temperatures of growth, against 47 K for guessing, and by 267 K (50%; +255 K) in 8 of decomposition, or 126 K (24%; +37 K) with graphite, against 86 K. Temperatures outside 50 to 650 °C count as those ends, and without graphite 9 of the 15 precursors didn't decompose below 650 °C. Most of the processes that grew the metal burn the ligands of Ru, Rh or Ir, and none confirms the model's growth from a chloride, or of a silicide or an aluminide. The model also missed our pass mark on published processes for Co, Cu, Ni, Pt, W and four nitrides, with no silicide or aluminide among them. They were listed beforehand, but the model was then changed after runs on closely related cycles, and a few weren't calculated. In rev-vdW-DF2 it grew the metal in 13 of 15 that did (7 if every adsorbate crowds every other, and 4 in RPBE), though two of those were only a Cu precursor's own decomposition. The count stayed at 13 until more of nitrogen's steps were added, which made it 14, but that came after these results had been seen, so the gain is no test. It grew the metal in just 2 of 12 more that had been set aside as poorer tests. It grew a conducting nitride in 2 of 10 that did, and only from 450 °C. Of 28 that gave an oxide, another nitride or nothing, it wrongly grew the conductor in 11 (4 with that crowding), and nothing in 14. With O₂ or O₃ as the only co-reactant, all 12 processes of Co, Cu, Ni and W really gave oxides, but it gave the metal in 7. It was off by a mean 122 K (23% of the absolute temperature; +89 K with its sign) in 11 lowest reported temperatures of growth, most of all on the nitrides, against 79 K for guessing their median. In 11 temperatures of decomposition, many only bounds and none on Cu or Ni, it was off by 264 K (51%; +264 K), or 135 K (26%; +84 K) with graphite, against 66 K. Those figures count as 650 °C the 2 that didn't grow below that, and the 7 that didn't decompose (1 with graphite)."], "members": [{"member": "Mo₃Si(110)", "rev-vdW-DF2": 0.0, "r²SCAN+rVV10": 0.0, "optB88-vdW": 0.0, "RPBE": 0.0}, {"member": "hexagonal MoSi₂(10-11)", "rev-vdW-DF2": 0.0, "r²SCAN+rVV10": 0.0, "optB88-vdW": 0.0, "RPBE": 0.0}, {"member": "tetragonal MoSi₂(110)", "rev-vdW-DF2": 0.0, "r²SCAN+rVV10": 0.0, "optB88-vdW": 0.0, "RPBE": 0.0}, {"member": "tetragonal MoSi₂(112)", "note": "Near or below the simulated amounts of Si*, DFT's layers rebuild the face or react, so their saturation is unsure, and a real face may go on reacting.", "rev-vdW-DF2": 0.0, "r²SCAN+rVV10": 0.0, "optB88-vdW": 0.0, "RPBE": 0.0}], "agreement": {"margin": 25.0, "all methods but RPBE": {"on_each_member's_sign": {"agree": 0, "disagree": 0, "too_close_to_tell": 4}, "on_each_pair's_order": {"agree": 0, "disagree": 0, "too_close_to_tell": 6}}, "all methods": {"on_each_member's_sign": {"agree": 0, "disagree": 0, "too_close_to_tell": 4}, "on_each_pair's_order": {"agree": 0, "disagree": 0, "too_close_to_tell": 6}}, "r²SCAN+rVV10 against rev-vdW-DF2": {"on_each_member's_sign": {"agree": 0, "disagree": 0, "too_close_to_tell": 4}, "on_each_pair's_order": {"agree": 0, "disagree": 0, "too_close_to_tell": 6}, "mean_difference": 0.0, "mean_absolute_difference_as_percent_of_the_mean_size": null, "mean_absolute_difference_in_changes_between_members_as_percent_of_their_mean_size": null}, "optB88-vdW against rev-vdW-DF2": {"on_each_member's_sign": {"agree": 0, "disagree": 0, "too_close_to_tell": 4}, "on_each_pair's_order": {"agree": 0, "disagree": 0, "too_close_to_tell": 6}, "mean_difference": 0.0, "mean_absolute_difference_as_percent_of_the_mean_size": null, "mean_absolute_difference_in_changes_between_members_as_percent_of_their_mean_size": null}, "RPBE against rev-vdW-DF2": {"on_each_member's_sign": {"agree": 0, "disagree": 0, "too_close_to_tell": 4}, "on_each_pair's_order": {"agree": 0, "disagree": 0, "too_close_to_tell": 6}, "mean_difference": 0.0, "mean_absolute_difference_as_percent_of_the_mean_size": null, "mean_absolute_difference_in_changes_between_members_as_percent_of_their_mean_size": null}}}]}